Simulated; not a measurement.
{"series": "Adsorption of AlEt3 on metals with adsorbed O", "what_changes": "the metal, with its usual cover of O", "about": "These values are gathered from the members' own records, and the series may have further members that aren't given here. A pair of members is compared in the methods that have both. The methods disagree on it if two put it in opposite orders, each by more than any stated margin, and it's otherwise too close to tell if one is within that margin. Signs are counted likewise. A percentage is null where the mean size is within the margin. Agreement between methods doesn't show that they're right.", "quantities": [{"quantity": "adsorption energy, in eV", "methods_and_checks": ["Plane-wave PAW DFT, with one adsorbate in a periodic slab's cell. A learned potential proposed the poses, r²SCAN+rVV10 relaxed the best, and the other functionals took its lowest structure, which they relaxed again on metals and left as it was elsewhere, so another form may be lower in them. Each value is for the lowest structure found in which the adsorbate stays whole, counted from the clean slab and the free adsorbate, and is negative for binding. A member that reacted in every start, or in effect in its lowest structure, is missing. Reactions weren't searched for and no barrier was calculated, so a member with no remark on a lower product may be only metastable too. Members can also differ in their cell, as each one's coverage shows, and unlike surfaces in their slab's thickness and in how fully they're ended."], "members": [{"member": "Mo(110), with half a layer of O in threefold hollows (2×1)", "note": "0.9 per nm²; Al bonded to the surface's O at 1.86 Å; counted from the monomer, though its vapour can be largely dimers; the search also met a lower product of a reaction, at -2.99 eV in r²SCAN+rVV10; its class is unchecked against measurements", "r²SCAN+rVV10": -1.83, "rev-vdW-DF2": -1.53, "vdW-DF2": -1.15}, {"member": "Ru(0001), with a quarter layer of O in hcp hollows (2×2)", "note": "1.0 per nm²; Al bonded to the surface's O at 1.87 Å; counted from the monomer, though its vapour can be largely dimers; its class is unchecked against measurements", "r²SCAN+rVV10": -2.59, "rev-vdW-DF2": -2.15, "vdW-DF2": -1.74}, {"member": "W(110), with half a layer of O in threefold hollows (2×1)", "note": "0.9 per nm²; Al bonded to the surface's O at 1.89 Å; counted from the monomer, though its vapour can be largely dimers; the search also met a lower product of a reaction, at -2.75 eV in r²SCAN+rVV10; its class is unchecked against measurements", "r²SCAN+rVV10": -1.58, "rev-vdW-DF2": -1.31, "vdW-DF2": -1.02}, {"member": "Ir(111), with a quarter layer of O in fcc hollows (2×2)", "note": "1.0 per nm²; Al bonded to the surface's O at 1.86 Å; counted from the monomer, though its vapour can be largely dimers; the search also met a lower product of a reaction, at -4.24 eV in r²SCAN+rVV10; its class is unchecked against measurements", "r²SCAN+rVV10": -2.41, "rev-vdW-DF2": -2.02, "vdW-DF2": -1.52}], "agreement": {"margin": 0.05, "all methods": {"on_each_member's_sign": {"agree": 4, "disagree": 0}, "on_each_pair's_order": {"agree": 6, "disagree": 0}}, "rev-vdW-DF2 against r²SCAN+rVV10": {"on_each_member's_sign": {"agree": 4, "disagree": 0}, "on_each_pair's_order": {"agree": 6, "disagree": 0}, "mean_difference": 0.35, "mean_absolute_difference_as_percent_of_the_mean_size": 16.6, "mean_absolute_difference_in_changes_between_members_as_percent_of_their_mean_size": 16.6}, "vdW-DF2 against r²SCAN+rVV10": {"on_each_member's_sign": {"agree": 4, "disagree": 0}, "on_each_pair's_order": {"agree": 6, "disagree": 0}, "mean_difference": 0.745, "mean_absolute_difference_as_percent_of_the_mean_size": 35.4, "mean_absolute_difference_in_changes_between_members_as_percent_of_their_mean_size": 32.1}}}]}